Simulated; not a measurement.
{"reaction": "RhF6 + H → RhF5 + HF", "what": "Abstraction in the gas: H takes F from Rh.", "about": "One reaction of two uncharged molecules in the gas. The first is a precursor for atomic layer or chemical vapour deposition, a fragment of one or the product of its earlier exchanges, and the other a co-reactant, etchant, by-product or radical that it may meet. Such reactions run where doses overlap, and are only analogues of those on a surface. The reaction was listed by rule, so the same pair may react faster in another way, and its molecules may never have been made. Each is taken as a monomer, though some, such as BH3 and many of Al's, dimerise. Formulas show which atoms are joined, and no multiple bonds.", "method": {"program": "PySCF 2.15.1, in Gaussian basis sets with density fitting. Elements beyond Kr have scalar-relativistic core potentials, and lighter ones no relativity.", "search": "The learned potential OrbMol-v2 searched each molecule's shapes, conformers and spins. It sought the path from random guesses with the bonds half made, and by drawing the free molecules together, and followed each saddle down on both sides. Isomers of one complex are taken to interconvert freely.", "structures": "The lowest few forms of each molecule and the lowest path's saddles were relaxed in ωB97X-D3(BJ), in def2-TZVP with def2-SVP on C and H. So were that path's intermediates, and the reactants' complex and the deepest one where the potential binds them by over 34 kJ/mol, in one whole spin. That functional also gave the harmonic vibrations (by finite differences), the dipoles, the Mayer bond orders and the Hirshfeld charges, whose free atoms are spherical, spin-restricted Hartree–Fock ones.", "energies": "Single points on those structures in def2-TZVPD, with no counterpoise correction. ωB97M-V is the main method, and each molecule has the spin that is lowest in it. Open shells are unrestricted, and so is a singlet saddle, pair's complex or molecule with a partly filled d shell, where ωB97X-D3(BJ) finds that lower. Those states were tested for stability only in that functional, from which the others start. The d⁰ molecules of Cr, Ru and Os were tested too, unless a doubt says otherwise, but are taken as open shells only where all four functionals prefer that by 8 kJ/mol or more, since exact exchange favours it. Other singlet molecules are restricted and untested. r²SCAN has no exact exchange, and usually puts barriers too low. Spin–orbit coupling is left out, but for the levels of free O, OH and halogen atoms, which are from separate first-order PBE0 runs in our DFT code.", "CCSD(T)": "On restricted Hartree–Fock orbitals with a frozen core, in def2-TZVPP, plus MP2's change on going to def2-QZVPP. It isn't extrapolated to a complete basis. Transition metals' outer s and p shells, and the d shells of Ga to Br and In to I, are correlated in these valence bases with no counterpoise correction, which overbinds their saddles and complexes (by up to 26 kJ/mol, or 39%, in a few tests in MP2).", "thermal_terms": "Ideal gases at 1 bar, of rigid rotors with unscaled harmonic vibrations, each in one conformer. The entropy of modes under about 100 cm⁻¹ is damped by Grimme's formula. All the methods share these terms."}, "known_errors": ["Against measurements on small molecules, ωB97M-V missed three of our five marks. Its reaction enthalpies are off by 7 kJ/mol on average (8%) in 27 cases with no transition metal, which passed, and by 20 (24%) in 14 with one, which missed. Its 16 rates of abstraction are off threefold on average, which passed. Its 12 other rates are off twentyfold, and their changes between like cases by 106%, which missed. The worst are its only two of transition metals: Ti(NMe2)4 with NH3 is ten million times too slow, for no known reason, and Fe(CO)4 with H2, which changes spin, 20,000 times too fast. Its 20 activation energies are off by 7 kJ/mol (42%), which missed. In that order CCSD(T), which lacks that Ti case, is off by 6%, 16%, elevenfold, eightfold and 21%. Four more cases have no calculated rate. Nearly all the rates are of silanes and germanes, and none is of Mo, W, Ru, Rh or Ir, nor of an exchange between centres, a silylation, an addition to an oxo or a transfer of O.", "In 47 random cases with a rate, most of them small, a separate search from other random starts gave one over ten times higher in 1 (2%), by 300,000 times, and over ten times lower in 2.", "DFT refines only the potential's lowest saddle for a stage, unless that fails. "], "molecules": {"RhF6": {"spin": "quartet", "reacting_bonds": ["Rh–F 1.81 Å, order 0.90"], "charges_e": ["Rh +1.05"], "dipole_D": 0.0, "symmetry_number": 24}, "H": {"spin": "doublet", "dipole_D": 0.0, "symmetry_number": 1}, "RhF5": {"spin": "triplet", "other_spins_over_it_kJ_mol": {"singlet, as one determinant that mixes spins (⟨S²⟩ is 1.00 in ωB97M-V), so the pure spin's gap can be twice this": {"ωB97M-V": 26.6, "PW6B95-D3(BJ)": 23.0, "PBE0-D3(BJ)": 24.0, "r²SCAN-D4": 24.8}}, "charges_e": ["Rh +0.99"], "dipole_D": 1.13, "symmetry_number": 2}, "HF": {"spin": "singlet", "reacting_bonds": ["H–F 0.93 Å, order 0.97"], "dipole_D": 1.9, "symmetry_number": 1}}, "reaction_enthalpy_at_298_K_kJ_mol": {"ωB97M-V": -413.1, "PW6B95-D3(BJ)": -387.6, "PBE0-D3(BJ)": -367.1, "r²SCAN-D4": -288.3, "CCSD(T)": -399.4, "range": "124.8 kJ/mol, 34% of their mean size", "signs": "agree"}, "of_which_zero_point_kJ_mol": 16.0, "reaction_entropy_at_298_K_J_mol_K": 64.6, "ωB97M-V_reaction_free_energy_at_1_bar_kJ_mol": {"100 °C": -437.1, "200 °C": -443.2, "300 °C": -449.0, "400 °C": -454.5}, "paths": [{"whole_spin": "triplet", "tries": 240, "path": "The lowest found, which DFT didn't confirm whole, so it has no rate. A lower one may exist.", "stages": [{"no_saddle_in_DFT": "The potential has one between the reactants' complex and the products' complex. DFT converged one from it, but its descents didn't reach those minima.", "electronic_energy_of_the_potentials_saddle_over_the_free_reactants_kJ_mol": {"ωB97M-V": 78.8, "PW6B95-D3(BJ)": 63.4, "PBE0-D3(BJ)": 68.6, "r²SCAN-D4": 26.0, "range": "52.8 kJ/mol, 89% of their mean size", "signs": "agree"}}], "lowest_complexes_found": [{"what": "the products' complex", "enthalpy_over_the_free_reactants_at_298_K_kJ_mol": {"ωB97M-V": -489.2, "PW6B95-D3(BJ)": -458.3, "PBE0-D3(BJ)": -437.2, "r²SCAN-D4": -371.4, "range": "117.8 kJ/mol, 27% of their mean size", "signs": "agree"}, "entropy_at_298_K_J_mol_K": -67.9, "parting": ["Rh–F 2.17 Å, order 0.31"], "forming": ["H–F 0.95 Å, order 0.89"], "charge_on_the_first_reactants_atoms_e": -0.26, "spin_on_them": 2.0}]}], "run_times": ["search over shapes, conformers and spins, with the learned potential OrbMol-v2, 3 runs (2 to 7 atoms): 12 to 36 s each on 4 vCPUs (AMD EPYC, Intel Xeon).", "ωB97X-D3(BJ) relaxations and vibrations, and single points in four functionals, in PySCF, 2 runs (6 to 7 atoms): 3,506 to 8,030 s each on 16 vCPUs (AMD EPYC, Intel Xeon).", "ωB97X-D3(BJ) relaxations and vibrations, and single points in four functionals, in PySCF, 2 runs (1 to 2 atoms): 3 to 10 s each on 4 vCPUs (AMD EPYC).", "search for a reaction's path, with the learned potential OrbMol-v2, 2 runs (8 atoms): 98 to 265 s each on 16 vCPUs (AMD EPYC, Intel Xeon).", "ωB97X-D3(BJ) saddle search and vibrations, and single points in four functionals, in PySCF (8 atoms): 4,896 s on 8 vCPUs (AMD EPYC).", "ωB97X-D3(BJ) relaxation of a complex, its vibrations, and single points in four functionals, in PySCF (8 atoms): 982 s on 8 vCPUs (AMD EPYC).", "CCSD(T) in a triple-zeta basis, and MP2 in that and a quadruple-zeta one, in PySCF, 2 runs (6 to 7 atoms): 3,492 to 4,445 s each on 16 vCPUs (AMD EPYC).", "CCSD(T) in a triple-zeta basis, and MP2 in that and a quadruple-zeta one, in PySCF, 2 runs (1 to 2 atoms): 2 to 4 s each on 4 vCPUs (AMD EPYC)."]}